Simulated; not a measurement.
{"series": "Wet etching by F⁻, with 3 further water molecules: Si(OH)₂ in a ring of CH₂ and SiH₂", "what_changes": "the ring's size", "about": "These values are gathered from the members' own records, and the series may have further members that aren't given here. A pair of members is compared in the methods that have both. The methods disagree on it if two put it in opposite orders, each by more than any stated margin, and it's otherwise too close to tell if one is within that margin. Signs are counted likewise. A percentage is null where the mean size is within the margin. Agreement between methods doesn't show that they're right.", "quantities": [{"quantity": "the free-energy barrier at 25 °C, in kJ/mol, as the largest rise from the separate reactants, their complex or an intermediate", "methods_and_checks": ["Each cluster is a free molecule, whose name gives the bond that breaks after a dash, or as atoms 1 and 2 of its SMILES, and one step's rate isn't a film's etch rate. The functionals' values are def2-TZVPD single points by PySCF 2.15.1, in SMD water unless another continuum is named, on B3LYP-D4's structures, which a learned potential proposed, and with B3LYP-D4's vibrations. Any CCSD(T) is Psi4 1.11's DLPNO, with MP2's correction to the basis limit and ωB97M-V's solvation. The separate reactants are the cluster alone, and the etchant with its waters, each at 1 mol/L but for water, which is pure. Every method's barrier is along the path whose top is the lowest found by ωB97M-V, though it may start from a minimum beside that path, and every method's highest free energy is on that same path, which needn't be the lowest by the other methods. These calculations missed their check against measurements. ωB97M-V's barriers are 13 kJ/mol (17%) off on average for molecules in water, and order 49 of 53 clearly different pairs rightly, but its differences are about as far off as the measured ones are large. Against films' etch rates it's 27 kJ/mol (30%) off for Si, Ge and their compounds, and 44 (54%) too low for metals' oxides. It orders only 24 of 35 clear pairs of films rightly, and wrongly makes nitride faster than silica in dilute HF, and Ge slower than Si in H₂O₂."], "members": [{"member": "Si(OH)₂–CH₂ in the ring Si(OH)₂CH₂(SiH₂CH₂)", "note": "Associative.", "ωB97M-V": 67.9, "PBE0-D3(BJ)": 73.6, "r²SCAN-D4": 63.2, "LC-ωPBE-D3(BJ)": 85.6, "CCSD(T)": 68.8, "ωB97M-V in C-PCM": 64.1}, {"member": "Si(OH)₂–CH₂ in the ring Si(OH)₂CH₂(SiH₂CH₂)₂", "note": "Associative.", "ωB97M-V": 145.1, "PBE0-D3(BJ)": 147.4, "r²SCAN-D4": 136.9, "LC-ωPBE-D3(BJ)": 166.9, "ωB97M-V in C-PCM": 136.4}], "agreement": {"margin": 4.0, "all methods": {"on_each_member's_sign": {"agree": 2, "disagree": 0}, "on_each_pair's_order": {"agree": 1, "disagree": 0}}, "PBE0-D3(BJ) against ωB97M-V": {"on_each_member's_sign": {"agree": 2, "disagree": 0}, "on_each_pair's_order": {"agree": 1, "disagree": 0}, "mean_difference": 4.0, "mean_absolute_difference_as_percent_of_the_mean_size": 3.8, "mean_absolute_difference_in_changes_between_members_as_percent_of_their_mean_size": 4.4}, "r²SCAN-D4 against ωB97M-V": {"on_each_member's_sign": {"agree": 2, "disagree": 0}, "on_each_pair's_order": {"agree": 1, "disagree": 0}, "mean_difference": -6.45, "mean_absolute_difference_as_percent_of_the_mean_size": 6.1, "mean_absolute_difference_in_changes_between_members_as_percent_of_their_mean_size": 4.5}, "LC-ωPBE-D3(BJ) against ωB97M-V": {"on_each_member's_sign": {"agree": 2, "disagree": 0}, "on_each_pair's_order": {"agree": 1, "disagree": 0}, "mean_difference": 19.8, "mean_absolute_difference_as_percent_of_the_mean_size": 18.5, "mean_absolute_difference_in_changes_between_members_as_percent_of_their_mean_size": 5.3}, "ωB97M-V in C-PCM against ωB97M-V": {"on_each_member's_sign": {"agree": 2, "disagree": 0}, "on_each_pair's_order": {"agree": 1, "disagree": 0}, "mean_difference": -6.25, "mean_absolute_difference_as_percent_of_the_mean_size": 5.9, "mean_absolute_difference_in_changes_between_members_as_percent_of_their_mean_size": 6.3}}}, {"quantity": "the path's highest free energy above the separate reactants at 25 °C, in kJ/mol", "methods_and_checks": ["Each cluster is a free molecule, whose name gives the bond that breaks after a dash, or as atoms 1 and 2 of its SMILES, and one step's rate isn't a film's etch rate. The functionals' values are def2-TZVPD single points by PySCF 2.15.1, in SMD water unless another continuum is named, on B3LYP-D4's structures, which a learned potential proposed, and with B3LYP-D4's vibrations. Any CCSD(T) is Psi4 1.11's DLPNO, with MP2's correction to the basis limit and ωB97M-V's solvation. The separate reactants are the cluster alone, and the etchant with its waters, each at 1 mol/L but for water, which is pure. Every method's barrier is along the path whose top is the lowest found by ωB97M-V, though it may start from a minimum beside that path, and every method's highest free energy is on that same path, which needn't be the lowest by the other methods. These calculations missed their check against measurements. ωB97M-V's barriers are 13 kJ/mol (17%) off on average for molecules in water, and order 49 of 53 clearly different pairs rightly, but its differences are about as far off as the measured ones are large. Against films' etch rates it's 27 kJ/mol (30%) off for Si, Ge and their compounds, and 44 (54%) too low for metals' oxides. It orders only 24 of 35 clear pairs of films rightly, and wrongly makes nitride faster than silica in dilute HF, and Ge slower than Si in H₂O₂."], "members": [{"member": "Si(OH)₂–CH₂ in the ring Si(OH)₂CH₂(SiH₂CH₂)", "ωB97M-V": 67.9, "PBE0-D3(BJ)": 73.6, "r²SCAN-D4": 63.2, "LC-ωPBE-D3(BJ)": 85.6, "CCSD(T)": 68.8, "ωB97M-V in C-PCM": 64.1}, {"member": "Si(OH)₂–CH₂ in the ring Si(OH)₂CH₂(SiH₂CH₂)₂", "ωB97M-V": 145.1, "PBE0-D3(BJ)": 147.4, "r²SCAN-D4": 136.9, "LC-ωPBE-D3(BJ)": 166.9, "ωB97M-V in C-PCM": 136.4}], "agreement": {"margin": 4.0, "all methods": {"on_each_member's_sign": {"agree": 2, "disagree": 0}, "on_each_pair's_order": {"agree": 1, "disagree": 0}}, "PBE0-D3(BJ) against ωB97M-V": {"on_each_member's_sign": {"agree": 2, "disagree": 0}, "on_each_pair's_order": {"agree": 1, "disagree": 0}, "mean_difference": 4.0, "mean_absolute_difference_as_percent_of_the_mean_size": 3.8, "mean_absolute_difference_in_changes_between_members_as_percent_of_their_mean_size": 4.4}, "r²SCAN-D4 against ωB97M-V": {"on_each_member's_sign": {"agree": 2, "disagree": 0}, "on_each_pair's_order": {"agree": 1, "disagree": 0}, "mean_difference": -6.45, "mean_absolute_difference_as_percent_of_the_mean_size": 6.1, "mean_absolute_difference_in_changes_between_members_as_percent_of_their_mean_size": 4.5}, "LC-ωPBE-D3(BJ) against ωB97M-V": {"on_each_member's_sign": {"agree": 2, "disagree": 0}, "on_each_pair's_order": {"agree": 1, "disagree": 0}, "mean_difference": 19.8, "mean_absolute_difference_as_percent_of_the_mean_size": 18.5, "mean_absolute_difference_in_changes_between_members_as_percent_of_their_mean_size": 5.3}, "ωB97M-V in C-PCM against ωB97M-V": {"on_each_member's_sign": {"agree": 2, "disagree": 0}, "on_each_pair's_order": {"agree": 1, "disagree": 0}, "mean_difference": -6.25, "mean_absolute_difference_as_percent_of_the_mean_size": 5.9, "mean_absolute_difference_in_changes_between_members_as_percent_of_their_mean_size": 6.3}}}]}